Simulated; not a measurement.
{"series": "Wet etching by HF₂⁻, with 6 further water molecules: Si–NHSiH₃, with OH or F on the centre", "what_changes": "the number of F groups on the centre", "about": "These values are gathered from the members' own records, and the series may have further members that aren't given here. A pair of members is compared in the methods that have both. The methods disagree on it if two put it in opposite orders, each by more than any stated margin, and it's otherwise too close to tell if one is within that margin. Signs are counted likewise. A percentage is null where the mean size is within the margin. Agreement between methods doesn't show that they're right.", "quantities": [{"quantity": "the free-energy barrier at 25 °C, in kJ/mol, as the largest rise from the separate reactants, their complex or an intermediate", "methods_and_checks": ["Each cluster is a free molecule, whose name gives the bond that breaks after a dash, or as atoms 1 and 2 of its SMILES, and one step's rate isn't a film's etch rate. The functionals' values are def2-TZVPD single points by PySCF 2.15.1, in SMD water unless another continuum is named, on B3LYP-D4's structures, which a learned potential proposed, and with B3LYP-D4's vibrations. Any CCSD(T) is Psi4 1.11's DLPNO, with MP2's correction to the basis limit and ωB97M-V's solvation. The separate reactants are the cluster alone, and the etchant with its waters, each at 1 mol/L but for water, which is pure. Every method's barrier is along the path whose top is the lowest found by ωB97M-V, though it may start from a minimum beside that path, and every method's highest free energy is on that same path, which needn't be the lowest by the other methods. These calculations missed their check against measurements. ωB97M-V's barriers are 13 kJ/mol (17%) off on average for molecules in water, and order 49 of 53 clearly different pairs rightly, but its differences are about as far off as the measured ones are large. Against films' etch rates it's 27 kJ/mol (30%) off for Si, Ge and their compounds, and 44 (54%) too low for metals' oxides. It orders only 24 of 35 clear pairs of films rightly, and wrongly makes nitride faster than silica in dilute HF, and Ge slower than Si in H₂O₂."], "members": [{"member": "Si(OH)₃–NHSiH₃", "note": "Associative.", "PBE0-D3(BJ)": 55.0, "r²SCAN-D4": 46.0, "LC-ωPBE-D3(BJ)": 54.7, "ωB97M-V in C-PCM": 59.6}, {"member": "SiF₃–NHSiH₃", "note": "Associative. Its record lists a doubt.", "PBE0-D3(BJ)": 32.7, "r²SCAN-D4": 35.8, "LC-ωPBE-D3(BJ)": 32.9, "ωB97M-V in C-PCM": 42.7}]}, {"quantity": "the path's highest free energy above the separate reactants at 25 °C, in kJ/mol", "methods_and_checks": ["Each cluster is a free molecule, whose name gives the bond that breaks after a dash, or as atoms 1 and 2 of its SMILES, and one step's rate isn't a film's etch rate. The functionals' values are def2-TZVPD single points by PySCF 2.15.1, in SMD water unless another continuum is named, on B3LYP-D4's structures, which a learned potential proposed, and with B3LYP-D4's vibrations. Any CCSD(T) is Psi4 1.11's DLPNO, with MP2's correction to the basis limit and ωB97M-V's solvation. The separate reactants are the cluster alone, and the etchant with its waters, each at 1 mol/L but for water, which is pure. Every method's barrier is along the path whose top is the lowest found by ωB97M-V, though it may start from a minimum beside that path, and every method's highest free energy is on that same path, which needn't be the lowest by the other methods. These calculations missed their check against measurements. ωB97M-V's barriers are 13 kJ/mol (17%) off on average for molecules in water, and order 49 of 53 clearly different pairs rightly, but its differences are about as far off as the measured ones are large. Against films' etch rates it's 27 kJ/mol (30%) off for Si, Ge and their compounds, and 44 (54%) too low for metals' oxides. It orders only 24 of 35 clear pairs of films rightly, and wrongly makes nitride faster than silica in dilute HF, and Ge slower than Si in H₂O₂."], "members": [{"member": "Si(OH)₃–NHSiH₃", "PBE0-D3(BJ)": 55.0, "r²SCAN-D4": 46.0, "LC-ωPBE-D3(BJ)": 54.7, "ωB97M-V in C-PCM": 59.6}, {"member": "SiF₃–NHSiH₃", "PBE0-D3(BJ)": 32.7, "r²SCAN-D4": 35.8, "LC-ωPBE-D3(BJ)": 30.2, "ωB97M-V in C-PCM": 42.7}]}]}